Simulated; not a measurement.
{"step": "TaNF3* → TaNF2* + F*", "face": "ε-TaN(10-11)", "method": "r²SCAN+rVV10 single points in two plane-wave PAW programs, our DFT code and VASP 6.6.1 (at 600 eV, mostly on its GW or hard potentials, with real-space projectors and from a rough start in RPBE), on a saddle and the minima on its two sides, as rev-vdW-DF2 made them from a learned potential's path. They share the slab of 96 atoms, the k-mesh and the smearing. Both values are without spin, so that they can be compared. rev-vdW-DF2 found no moment at the saddle, though r²SCAN may have a lower, magnetic state. The minima needn't be the lowest states of the reactants and products, and a star marks what is adsorbed. This tests the programs, and says nothing of the functional's own error.", "bonded": {"before": "Ta to 2 N and 4 Ta; F to 1 Ta (×2); N to 2 Ta", "top": "Ta to 1 N and 2 Ta; F to 2 Ta; N to 2 Ta", "after": "Ta to 1 N and 2 Ta; F to 1 Ta; N to 2 Ta"}, "top_above_the_minimum_before_it_eV": {"our DFT code": 0.588, "VASP": 0.604, "difference": "0.016 eV, 2.7% of their mean size"}, "top_above_the_minimum_after_it_eV": {"our DFT code": 0.378, "VASP": 0.383, "difference": "0.005 eV, 1.3% of their mean size"}, "run_times": ["r²SCAN+rVV10 single point on a slab in our DFT code, with a search for lower electronic states, 3 runs (101 atoms): 217 to 355 s each on 16 vCPUs (AMD EPYC)."]}